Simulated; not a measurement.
{"formula": "V7Ru5", "space_group": "Cmmm", "property": "magnetic ground state among collinear orders", "method": {"name": "r²SCAN", "program": "dft", "known_error": "On metals of V to Ni other than oxides and halides in our tests, it told rightly whether a magnet has a net moment or is an antiferromagnet in 82 of 96, made strong magnets' net moments 14% too large on average, and gave moments to 13 of 22 that have no magnetic order. Its competing phases and elements may have used any of our builds. Put on one zero, their energies agreed within 0.13 meV per atom in nine of ten, but about one magnetic run in fifty ended in another state."}, "notes": ["The moments are spins alone, and a site's is that within a sphere whose radius is about 0.4 of its atom's shortest bond.", "A label such as V1 counts that element's sites, in the structure's order.", "The polarisation is averaged over about 0.1 eV.", "Moments that are too large can reverse the polarisation's sign, as they do in iron.", "In our tests r²SCAN made most magnetic metals' net moments too large, a few by over half. A weak moment can be several times too large, and even a large one may not be real."], "caution": "Some of these results are doubtful; see the notes after them.", "structure": {"cell": {"a": 4.217, "b": 12.672, "c": 5.969}, "sites": [["V", "2a", 0, 0, 0], ["V", "4l", 0, 0.5, 0.2454], ["V", "8n", 0, 0.1631, 0.2463], ["Ru", "2d", 0, 0, 0.5], ["Ru", "4i", 0, 0.3321, 0], ["Ru", "4j", 0, 0.3321, 0.5]], "relaxed_in": "r²SCAN", "starting_structure": "a guess, made by putting other elements into another crystal's structure, and relaxing or resizing it with learned potentials"}, "values": {"magnetic_order": "ferrimagnetic", "kind_of_order_is_decided_in_this_method": true, "net_moment_μB_per_formula_unit": 1.99, "magnetisation_T": 0.15, "site_moments_μB": {"V1": -0.62, "V2": 0.57, "V3": 0.51, "Ru1": -0.2, "Ru2": -0.17, "Ru3": -0.14}, "spin_polarisation_at_fermi_level_percent": 64, "list_of_orders": [{"order": "the ground state's order (spins opposed in all of the V1–V3 pairs at 2.54 Å)", "energy_meV_per_magnetic_atom": 0}, {"order": "no moments", "energy_meV_per_magnetic_atom": 6.6}]}, "ground_state": {"method": "r²SCAN", "program": "dft", "energy_above_hull_meV_per_atom": 5}, "notes_on_the_results": {"notes": ["By their coarse meshes of k-points, the list's energies can be several meV off.", "Spins are opposed in all of the V1–V3 pairs at 2.54 Å and in all of the V1–V2 pairs at 2.57 Å. DFT often gives a metal weak moments that the real one lacks, so this one's may not be real.", "This is the lowest state found from 37 collinear starts. The list's distances and energies, per V, are from rougher runs with fewer k-points, on the structure relaxed from parallel spins. Some spins of a parallel start turned over by themselves, so there is no relaxed parallel state to compare with."]}}